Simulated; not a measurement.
{"material": "I4₁/amd HfSiO₄(100) on Imma Zn₂SnO₄(001) [spinel (100)]", "family": "junctions of semiconductors and insulators", "design": {"substrate": "Zn2SnO4", "film": "HfSiO4", "fit": 1}, "method": "One abrupt interface between two stoichiometric slabs in vacuum, at 0 K, with the film strained to the substrate. Indices are on the axes of each space group's standard setting. Each crystal was relaxed beforehand in r²SCAN+rVV10 in VASP. The learned potential PET-MAD ranked its faces and endings, and with D3 chose the arrangement, and but for magnetic metals and some other magnets set the film's thinning and inner displacements and each slab's far face, which DFT holds as they are. r²SCAN+rVV10 in our DFT code (PAW, 480 eV, dipole correction) relaxed up to 6 Å on each side of the interface, and the same atoms of each slab alone, for up to three pairs of endings. The values are those of the pair with the highest work of separation less the cost of its two cuts, which is the potential's less what the bare slabs gain in DFT. Band edges are those of the unstrained bulk crystals in HSE06, plus any spin–orbit shift from r²SCAN in VASP, lined up by the atoms' potentials in each slab's middle, and followed to the interface along any field there.", "check_against_measurements": {"summary": "The valence offsets were compared with published measurements on 103 pairs, whatever face was measured, and the conduction offsets on 40, many of them derived from measured gaps. They were 0.91 and 0.93 eV off (root mean square). Half of the valence offsets were within 0.38 eV, but 19 missed by over 1 eV, and the worst by 3.9 eV. Sorted afterwards, those with a face that is said to be made neutral by a partly filled plane, or with a warning of a field, did no better than predicting no change, and those with a gap of over 6 eV were about 1.2 eV off. The work and the dipole are unchecked. About a fifth of the library was added after this comparison: most of its magnets, ordered alloys and semimetals, every crystal of over 24 atoms, and those with Pr, Nd or a noble gas.", "properties": {"valence offset": {"bar": "missed, with a mean error in a change of 0.92 eV, against a bar of 0.35 and 1.76 for predicting no change", "least_change_taken_as_resolved": "0.95 eV"}, "conduction offset": {"bar": "missed, with a mean error in a change of 0.70 eV, against a bar of 0.35 and 1.42 for predicting no change", "least_change_taken_as_resolved": "0.95 eV"}}}, "known_limit": "Our DFT code often warns that a k-mesh, which is shifted off Γ, lacks the crystal's symmetry. For 107 bulk crystals with that warning, the HSE06 gaps were within 0.1 eV of VASP's. Its effect on the slabs is untested.", "warnings": ["Zn₂SnO₄ is a small ordered cell, which stands for a crystal whose mixed atoms are usually disordered. Its gap and band edges may differ from a random one's by a few tenths of an eV.", "Nothing tests how far the two crystals would react in time, or whether this interface could be grown. Other faces, endings or oxygen contents can give very different values."], "caution": "Some of these results are doubtful; see the notes after them.", "substrate": {"formula": "Zn2SnO4", "space_group": "Imma", "lattice_lengths_A": [5.984, 6.236, 8.66], "face": "(001)", "cells_in_the_ending": 1, "outer_planes_before_relaxing": "Zn, Zn₂O₄ at 0.9 Å, Zn at 1.9 Å", "on_the_relaxed_bare_face": "each element's outermost atom lies at a depth of 0.0 Å for O, 0.3 Å for Zn and 2.9 Å for Sn", "hse06_gap_eV": 2.82, "r2scan_rvv10_gap_without_spin_orbit_coupling_eV": 1.53, "spin_orbit_coupling_included": true, "bare_ionisation_energy_eV": 6.52, "bare_electron_affinity_eV": 3.7}, "film": {"formula": "HfSiO4", "space_group": "I4_1/amd", "lattice_lengths_A": [6.557, 6.557, 5.963], "face": "(100)", "cells_in_the_ending": 1, "outer_planes_before_relaxing": "O₂, Hf₂Si₂O₄ at 1.2 Å, O₂ at 2.4 Å", "on_the_relaxed_bare_face": "each element's outermost atom lies at a depth of 0.0 Å for O, 1.1 Å for Si and 1.3 Å for Hf", "note": "The lattice lengths are the unstrained crystal's, and the bare levels the strained film's.", "hse06_gap_eV": 7.29, "r2scan_rvv10_gap_without_spin_orbit_coupling_eV": 6.06, "spin_orbit_coupling_included": true, "bare_ionisation_energy_eV": 9.29, "bare_electron_affinity_eV": 2.0}, "fit": "1 cell of HfSiO₄(100) on 1 of Zn₂SnO₄(001), with [001] along [100], in 37.3 Å² and 156 atoms; the film is strained by +0.4% and −4.9% in the plane and +0.9% along its normal", "values": {"valence_offset_eV": -2.0, "conduction_offset_eV": 2.47, "work_of_separation_J_per_m2": 1.47, "shortest_distance_across_A": 2.04, "interface_dipole_eV": 0.77, "alignment": "straddling (type I), with the lower conduction edge in Zn₂SnO₄ and the higher valence edge in Zn₂SnO₄"}, "standard_errors": {}, "definitions": {"valence_offset_eV": "The film's valence edge less the substrate's.", "conduction_offset_eV": "The film's conduction edge less the substrate's.", "work_of_separation_J_per_m2": "The energy to part the interface into two relaxed slabs, with the film still strained.", "shortest_distance_across_A": "The shortest distance between an atom of the substrate and one of the film.", "interface_dipole_eV": "How far joining raises the film's levels against the substrate's, from where a common vacuum level puts them."}, "search": ["the learned potential PET-MAD, with D3's dispersion, relaxed 32 placings of 2 pairs of endings, and has a work of separation of 1.46 J/m² for this one", "Zn₂SnO₄ ends, before relaxing and in one cell of its face, in Zn, Zn₂O₄ at 0.9 Å, Zn at 1.9 Å", "HfSiO₄ ends, before relaxing and in one cell of its face, in O₂, Hf₂Si₂O₄ at 1.2 Å, O₂ at 2.4 Å", "Zn₂SnO₄'s indices are on its ordered cell's axes, and its (001) is the (100) face of its parent spinel"], "other_endings": ["in the same DFT with Zn₂SnO₄ ending in Sn₂O₄, Zn at 1.2 Å, Zn₂O₄ at 2.2 Å, which ranks 0.50 J/m² behind: valence offset −4.24 eV, conduction offset +0.24 eV, dipole −1.72 eV and work of separation 0.96 J/m², with a bare ionisation energy of 6.77 eV for Zn₂SnO₄ and O–Sn nearest across (its joined cell's furthest atom, of Sn, moved 0.12 Å)"], "bonding": "shortest distance across 2.04 Å (O–Zn, the film's atom first); contacts within 1.17 times their covalent radii and 0.7 Å of both atoms' shortest: O–Zn 5.4 per nm² at 2.04–2.16 Å, Hf–O 5.4 per nm² at 2.28–2.34 Å", "structure": {"cell_A": [[5.984, 0.0, 0.0], [0.0, 6.236, 0.0], [0.0, 0.0, 60.48]], "symbols": "O O Sn Sn O O Zn O O Zn Zn O O Zn O O Sn Sn O O Zn O O Zn Zn O O Zn O O Sn Sn O O Zn O O Zn Zn O O Zn O O Sn Sn O O Zn O O Zn Zn O O Zn O O Sn Sn O O Zn O O Zn Zn O O Zn O O Sn Sn O O Zn O O Zn Zn O O Zn O O Hf Hf Si Si O O O O O O O O Hf Hf Si Si O O O O O O O O Hf Hf Si Si O O O O O O O O Hf Hf Si Si O O O O O O O O Hf Hf Si Si O O O O O O O O Hf Hf Si Si O O O O O O", "substrate_atoms": 84, "positions_from_the_learned_potential_A": [[4.64, 4.68, 7.83], [1.34, 4.68, 7.84], [5.98, 6.23, 8.05], [5.98, 3.12, 8.05], [1.32, 1.56, 7.9], [4.66, 1.56, 7.9], [2.99, 4.67, 9.01], [5.98, 0.1, 10.05], [5.98, 3.01, 10.05], [1.52, 1.56, 10.05], [4.45, 1.56, 10.04], [2.99, 3.03, 10.17], [2.99, 0.08, 10.17], [5.98, 4.68, 11.08], [1.6, 1.56, 12.21], [4.38, 1.56, 12.21], [2.99, 3.12, 12.22], [2.99, 6.24, 12.22], [4.38, 4.68, 12.26], [1.6, 4.68, 12.26], [0.0, 1.56, 13.44], [2.99, 3.22, 14.26], [2.99, 6.13, 14.26], [4.49, 4.68, 14.39], [1.5, 4.68, 14.39], [0.0, 6.13, 14.51], [0.0, 3.22, 14.51], [2.99, 1.56, 15.33], [4.59, 4.68, 16.54], [1.4, 4.68, 16.54], [0.0, 0.0, 16.55], [0.0, 3.12, 16.55], [1.4, 1.56, 16.56], [4.59, 1.56, 16.56], [2.99, 4.68, 17.77], [0.0, 0.11, 18.59], [0.0, 3.01, 18.59], [1.5, 1.56, 18.72], [4.49, 1.56, 18.72], [2.99, 3.01, 18.84], [2.99, 0.11, 18.84], [0.0, 4.68, 19.66], [1.59, 1.56, 20.87], [4.39, 1.56, 20.87], [2.99, 3.12, 20.88], [2.99, 0.0, 20.88], [4.39, 4.68, 20.89], [1.59, 4.68, 20.89], [0.0, 1.56, 22.1], [2.99, 3.22, 22.92], [2.99, 6.13, 22.92], [4.49, 4.68, 23.05], [1.5, 4.68, 23.05], [0.0, 6.13, 23.17], [0.0, 3.22, 23.17], [2.99, 1.56, 23.99], [4.59, 4.68, 25.2], [1.4, 4.68, 25.2], [0.0, 0.0, 25.21], [0.0, 3.12, 25.21], [1.4, 1.56, 25.22], [4.59, 1.56, 25.22], [2.99, 4.68, 26.43], [5.98, 0.1, 27.25], [0.0, 3.02, 27.25], [1.45, 1.56, 27.44], [4.5, 1.56, 27.4], [2.95, 3.01, 27.45], [2.96, 0.11, 27.44], [0.03, 4.68, 28.35], [1.66, 1.56, 29.66], [4.39, 1.56, 29.48], [3.05, 3.12, 29.46], [3.05, 0.0, 29.46], [4.42, 4.68, 29.54], [1.61, 4.68, 29.64], [4.77, 3.13, 32.14], [2.97, 3.15, 31.53], [2.97, 6.21, 31.53], [4.77, 6.23, 32.14], [1.72, 4.68, 31.79], [5.78, 1.56, 32.71], [5.88, 4.68, 32.62], [1.8, 1.56, 31.93], [5.23, 1.56, 52.65], [0.26, 4.68, 52.65], [1.95, 4.68, 51.38], [3.53, 1.56, 51.38], [0.42, 1.56, 51.59], [5.06, 4.68, 51.59], [1.6, 2.7, 51.6], [3.88, 3.55, 51.6], [1.6, 0.43, 51.59], [3.88, 5.82, 51.59], [0.02, 4.68, 50.22], [5.47, 1.57, 50.22], [2.39, 4.68, 49.36], [3.1, 1.57, 49.36], [5.04, 1.56, 48.16], [0.44, 4.68, 48.16], [3.44, 4.68, 48.14], [2.05, 1.56, 48.14], [4.54, 5.85, 48.14], [0.94, 0.4, 48.14], [4.54, 3.52, 48.13], [0.94, 2.73, 48.13], [3.08, 1.56, 46.91], [2.41, 4.68, 46.91], [5.4, 1.56, 46.06], [0.09, 4.68, 46.06], [2.03, 4.68, 44.83], [3.46, 1.56, 44.83], [0.45, 1.56, 44.83], [5.03, 4.68, 44.83], [1.57, 2.72, 44.83], [3.91, 3.53, 44.83], [1.57, 0.41, 44.83], [3.91, 5.84, 44.83], [0.09, 4.68, 43.61], [5.4, 1.57, 43.61], [2.41, 4.68, 42.75], [3.08, 1.56, 42.75], [5.02, 1.56, 41.52], [0.47, 4.68, 41.52], [3.45, 4.68, 41.52], [2.04, 1.56, 41.52], [4.56, 5.84, 41.52], [0.92, 0.41, 41.52], [4.56, 3.53, 41.52], [0.92, 2.72, 41.52], [3.08, 1.56, 40.3], [2.41, 4.68, 40.3], [5.4, 1.56, 39.44], [0.09, 4.68, 39.44], [2.04, 4.68, 38.22], [3.46, 1.56, 38.24], [0.45, 1.56, 38.22], [5.04, 4.68, 38.21], [1.56, 2.73, 38.21], [3.93, 3.52, 38.23], [1.56, 0.4, 38.21], [3.93, 5.85, 38.23], [0.05, 4.68, 36.94], [5.39, 1.56, 36.99], [2.47, 4.68, 36.17], [3.1, 1.56, 36.16], [5.01, 1.57, 34.95], [0.44, 4.68, 34.85], [3.39, 4.68, 34.87], [2.03, 1.56, 34.96], [4.52, 5.85, 34.74], [0.9, 0.4, 34.99], [4.53, 3.52, 34.74], [0.9, 2.73, 35.0], [3.02, 1.57, 33.71], [2.27, 4.68, 33.75]], "relaxed_positions_A": [[4.64, 4.68, 7.83], [1.34, 4.68, 7.84], [5.98, 6.23, 8.05], [5.98, 3.12, 8.05], [1.32, 1.56, 7.9], [4.66, 1.56, 7.9], [2.99, 4.67, 9.01], [5.98, 0.1, 10.05], [5.98, 3.01, 10.05], [1.52, 1.56, 10.05], [4.45, 1.56, 10.04], [2.99, 3.03, 10.17], [2.99, 0.08, 10.17], [5.98, 4.68, 11.08], [1.6, 1.56, 12.21], [4.38, 1.56, 12.21], [2.99, 3.12, 12.22], [2.99, 6.24, 12.22], [4.38, 4.68, 12.26], [1.6, 4.68, 12.26], [0.0, 1.56, 13.44], [2.99, 3.22, 14.26], [2.99, 6.13, 14.26], [4.49, 4.68, 14.39], [1.5, 4.68, 14.39], [0.0, 6.13, 14.51], [0.0, 3.22, 14.51], [2.99, 1.56, 15.33], [4.59, 4.68, 16.54], [1.4, 4.68, 16.54], [0.0, 0.0, 16.55], [0.0, 3.12, 16.55], [1.4, 1.56, 16.56], [4.59, 1.56, 16.56], [2.99, 4.68, 17.77], [0.0, 0.11, 18.59], [0.0, 3.01, 18.59], [1.5, 1.56, 18.72], [4.49, 1.56, 18.72], [2.99, 3.01, 18.84], [2.99, 0.11, 18.84], [0.0, 4.68, 19.66], [1.59, 1.56, 20.87], [4.39, 1.56, 20.87], [2.99, 3.12, 20.88], [2.99, 0.0, 20.88], [4.39, 4.68, 20.89], [1.59, 4.68, 20.89], [0.0, 1.56, 22.1], [2.99, 3.22, 22.92], [2.99, 6.13, 22.92], [4.49, 4.68, 23.05], [1.5, 4.68, 23.05], [0.0, 6.13, 23.17], [0.0, 3.22, 23.17], [2.99, 1.56, 23.99], [4.59, 4.68, 25.2], [1.4, 4.68, 25.2], [0.0, 0.0, 25.21], [0.0, 3.12, 25.21], [1.4, 1.56, 25.22], [4.59, 1.56, 25.22], [2.99, 4.68, 26.43], [5.99, 0.1, 27.25], [0.0, 3.02, 27.25], [1.46, 1.56, 27.41], [4.51, 1.56, 27.39], [2.96, 3.01, 27.46], [2.96, 0.11, 27.46], [0.02, 4.68, 28.35], [1.66, 1.56, 29.69], [4.39, 1.56, 29.5], [3.04, 3.12, 29.47], [3.04, 0.0, 29.47], [4.42, 4.68, 29.55], [1.61, 4.68, 29.64], [4.78, 3.13, 32.13], [2.98, 3.15, 31.54], [2.98, 6.21, 31.54], [4.78, 6.23, 32.13], [1.72, 4.68, 31.78], [5.78, 1.56, 32.73], [5.88, 4.68, 32.63], [1.81, 1.56, 31.92], [5.23, 1.56, 52.65], [0.26, 4.68, 52.65], [1.96, 4.68, 51.39], [3.53, 1.56, 51.39], [0.42, 1.56, 51.59], [5.07, 4.68, 51.59], [1.6, 2.7, 51.6], [3.88, 3.55, 51.6], [1.61, 0.43, 51.6], [3.88, 5.81, 51.6], [0.02, 4.68, 50.22], [5.47, 1.56, 50.22], [2.39, 4.68, 49.37], [3.1, 1.56, 49.37], [5.04, 1.56, 48.16], [0.44, 4.68, 48.16], [3.44, 4.68, 48.14], [2.05, 1.56, 48.14], [4.55, 5.85, 48.14], [0.94, 0.4, 48.14], [4.55, 3.51, 48.14], [0.94, 2.73, 48.14], [3.08, 1.56, 46.92], [2.41, 4.68, 46.92], [5.4, 1.56, 46.07], [0.09, 4.68, 46.07], [2.03, 4.68, 44.84], [3.46, 1.56, 44.84], [0.45, 1.56, 44.84], [5.04, 4.68, 44.84], [1.57, 2.72, 44.84], [3.91, 3.53, 44.84], [1.57, 0.41, 44.84], [3.92, 5.84, 44.84], [0.09, 4.68, 43.61], [5.4, 1.56, 43.61], [2.41, 4.68, 42.76], [3.08, 1.56, 42.76], [5.02, 1.56, 41.53], [0.47, 4.68, 41.53], [3.45, 4.68, 41.53], [2.04, 1.56, 41.53], [4.57, 5.84, 41.53], [0.92, 0.41, 41.53], [4.57, 3.52, 41.53], [0.92, 2.72, 41.53], [3.08, 1.56, 40.3], [2.41, 4.68, 40.3], [5.4, 1.56, 39.45], [0.09, 4.68, 39.45], [2.04, 4.68, 38.22], [3.46, 1.56, 38.24], [0.45, 1.56, 38.22], [5.04, 4.68, 38.21], [1.56, 2.73, 38.22], [3.93, 3.51, 38.24], [1.56, 0.4, 38.22], [3.93, 5.85, 38.24], [0.05, 4.68, 36.95], [5.39, 1.56, 36.99], [2.48, 4.68, 36.18], [3.09, 1.56, 36.17], [5.02, 1.56, 34.94], [0.44, 4.68, 34.84], [3.4, 4.68, 34.87], [2.03, 1.56, 34.96], [4.53, 5.84, 34.75], [0.9, 0.4, 35.01], [4.53, 3.52, 34.75], [0.9, 2.73, 35.01], [3.02, 1.56, 33.71], [2.26, 4.68, 33.75]], "largest_force_eV_per_A": 0.033}, "notes_on_the_results": {"warnings": ["In the slab of HfSiO₄, the elements' potentials have shifted from the bulk's by amounts that differ by 0.42 eV, and their mean places its edges.", "The joined cell has rearranged, moving an atom of Zn in Zn₂SnO₄ by 2.4 Å, and another search could end elsewhere.", "Alone, the slab of Zn₂SnO₄ has rearranged, moving an atom of Zn by 2.3 Å, much as in the joined cell. Its bare levels are that slab's, and the work is measured against it."]}, "run_times": ["structure search with the learned potential PET-MAD and D3 (156 atoms): 484 s on 16 vCPUs (AMD EPYC).", "r²SCAN+rVV10 potentials and edges of a bulk crystal in our DFT code, 2 runs (12 to 14 atoms): 7 to 10 s each on 16 vCPUs (AMD EPYC).", "HSE06 band edges of a bulk crystal in our DFT code, 2 runs (12 to 14 atoms): 15 to 29 s each on 16 vCPUs (AMD EPYC, Intel Xeon).", "r²SCAN+rVV10 relaxation of a slab in our DFT code, 5 runs (72 to 156 atoms): 94 to 1,101 s each on 16 vCPUs (AMD EPYC, Intel Xeon).", "r²SCAN+rVV10 single point of a slab in our DFT code, 5 runs (72 to 156 atoms): 49 to 240 s each on 16 vCPUs (AMD EPYC)."]}